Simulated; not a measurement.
{"formula": "BaPt2P2", "space_group": "P4/nmm", "property": "plasma frequency and Fermi velocity", "method": {"name": "r²SCAN", "program": "The DFT code and BoltzTraP2 26.3.1", "known_error": "In our tests on 28 metals, its plasma frequencies missed the measured ones by 13% in the median and were mostly too high, most of all in the magnets Fe and FeSn, at 1.7 and 2.6 times the measured."}, "notes": ["BoltzTraP2 interpolated the bands from 654 irreducible k-points. The sums over the Fermi surface are at 300 K, without spin–orbit coupling. The plasma frequency is Drude's, unscreened. All electrons are taken to have one mean free path λ, which isn't calculated. Correlations that make electrons heavier are left out."], "caution": "The crystal's structure or ground state is in some doubt; see the notes after the results.", "values": {"plasma_frequency_eV": 4.3, "rms_fermi_velocity_1e5_m_per_s": 5.36, "resistivity_times_mean_free_path_1e-16_ohm_m2": 15.7, "lowest_plasma_frequency_eV": 1.84, "highest_plasma_frequency_eV": 5.1, "resistivity_times_mean_free_path_along_best_axis_1e-16_ohm_m2": 11.5, "resistivity_times_mean_free_path_along_worst_axis_1e-16_ohm_m2": 56.2}, "structure": {"origin_choice": 2, "cell": {"a": 4.449, "c": 10.446}, "sites": [["Ba", "2c", 0.25, 0.25, 0.2558], ["Pt", "2a", 0.75, 0.25, 0], ["Pt", "2c", 0.25, 0.25, 0.5804], ["P", "2b", 0.75, 0.25, 0.5], ["P", "2c", 0.25, 0.25, 0.8994]], "relaxed_in": "r²SCAN", "starting_structure": "a guess, made by putting other elements into a known structure and scaling its cell"}, "ground_state": {"method": "r²SCAN", "program": "dft", "energy_above_hull_meV_per_atom": 163, "magnetic_order": "none"}, "notes_on_the_results": {"notes": ["The plasma frequency is 5.10 eV in the ab plane and 1.84 along c, with a root mean square of 4.30. On their own k-mesh, these sums have 0.51 states per eV and atom at the Fermi level.", "The resistivity times λ is 11.5 × 10⁻¹⁶ Ω m² in the ab plane and 56.2 along c, with a harmonic mean of 15.7.", "The remaining notes are on the crystal's structure and ground state.", "The crystal's relaxation moved far from the starting structure."]}, "run_times": {"this_property": ["r²SCAN single point with band energies (10 atoms, 256 k-points, bands at 50 k-points): 21 s on 4 vCPUs (AMD EPYC).", "r²SCAN single point with band energies, 6 runs (10 atoms, 256 k-points): from 10 s (bands at 105 k-points) to 14 s (bands at 320 k-points) on 16 vCPUs (AMD EPYC), summing to 73 s.", "BoltzTraP2, band interpolation and Boltzmann transport, 4 runs (10 atoms, 5 bands): from 5 s (50 irreducible k-points) to 7 s (654 irreducible k-points) on 4 vCPUs (Intel Xeon), summing to 22 s.", "Together these used 22 vCPU-minutes."]}}